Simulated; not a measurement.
{"material": "Pm-3m Ti₃InN(100) on P-4m2 HgCdTe₂(001) [zincblende (100)]", "family": "metals on semiconductors and insulators", "design": {"substrate": "HgCdTe2", "film": "Ti3InN", "fit": 1}, "method": "One abrupt interface between two stoichiometric slabs in vacuum, at 0 K, with the film strained to the substrate. Indices are on the axes of each space group's standard setting. Each crystal was relaxed beforehand in r²SCAN+rVV10 in VASP. The learned potential PET-MAD ranked its faces and endings, and with D3 chose the arrangement, and but for magnetic metals and some other magnets set the film's thinning and inner displacements and each slab's far face, which DFT holds as they are. r²SCAN+rVV10 in our DFT code (PAW, 480 eV, dipole correction) relaxed up to 6 Å on each side of the interface, and the same atoms of each slab alone, for up to three pairs of endings. The values are those of the pair with the highest work of separation less the cost of its two cuts, which is the potential's less what the bare slabs gain in DFT. Band edges are those of the unstrained bulk crystals in HSE06, plus any spin–orbit shift from r²SCAN in VASP, lined up by the atoms' potentials in each slab's middle, and followed to the interface along any field there.", "check_against_measurements": {"summary": "The barriers were compared with published measurements on 249 pairs, whatever face was measured and with a pair's two barriers related by its measured gap, and were 0.45 eV off for electrons and 0.53 for holes (root mean square), with the largest misses on wide gaps. Their differences between two substrates under one metal beat predicting none, though for electrons only narrowly without the gaps of over 5 eV, but those between two metals on one substrate didn't: they were 0.44 eV off against 0.38, though 70% of those measured at 0.2 eV or more had the right sign. The works were compared with those of 62 pairs, mostly from liquid drops on ceramics or glass and then raised by 28% (the median by which the solid metals' calculated surface energies exceed their liquids' measured surface tensions), and were 0.76 J/m² too high on average, most of all on nitrides, SiC and diamond, and their differences were worse than predicting none (1.04 against 0.54 J/m²). The dipole is unchecked. Where two metals' barriers were calculated to differ by 0.65 eV or more, the measured difference was typically a third of that, so a ranking of metals is the calculation's, and may not hold in real contacts. The 25 electron barriers that were calculated at 0.6 eV or less, with 1.5 eV or more for holes, were 0.5 eV too low on average. About a fifth of the library was added after this comparison: most of its magnets, ordered alloys and semimetals, every crystal of over 24 atoms, and those with Pr, Nd or a noble gas. Eleven electron barriers with those metals, seven of them Cr's, were then 0.77 eV off, or 0.43 without Cr on BN, which was 2.2 eV too low. Three more were stopped unfinished.", "properties": {"electron barrier": {"bar": "missed, with an error in a change of substrate of 0.63 eV, against a bar of 0.40 and 1.31 for predicting no change", "least_change_taken_as_resolved": "0.65 eV"}, "hole barrier": {"bar": "missed, with an error in a change of substrate of 0.80 eV, against a bar of 0.40 and 1.71 for predicting no change", "least_change_taken_as_resolved": "0.8 eV"}}, "failed": {"a barrier's change between two metals on one substrate": "an error of 0.44 eV, against a bar of 0.40 and 0.38 for predicting no change", "work of separation": "an error in a change of 1.04 J/m², against a bar of 0.45 and 0.54 for predicting no change"}}, "warnings": ["Spin–orbit coupling may close or invert HgCdTe₂'s gap, which these edges don't allow for, so they may be out by a few tenths of an eV.", "Under this face, HgCdTe₂'s ordered cell has planes with unlike shares of Hg and Cd, where a random alloy's are alike. So its bare levels and the values belong to this ordering and ending, and needn't be the alloy's.", "HgCdTe₂ is a small ordered cell, which stands for a crystal whose mixed atoms are usually disordered. Its gap and band edges may differ from a random one's by a few tenths of an eV.", "Nothing tests how far the two crystals would react in time, or whether this interface could be grown. Other faces, endings or oxygen contents can give very different values."], "caution": "Some of these results are doubtful; see the notes after them.", "substrate": {"formula": "HgCdTe2", "space_group": "P-4m2", "lattice_lengths_A": [4.609, 4.609, 6.555], "face": "(001)", "cells_in_the_ending": 2, "outer_planes_before_relaxing": "Hg, Te₂ at 1.6 Å", "on_the_relaxed_bare_face": "each element's outermost atom lies at a depth of 0.0 Å for Hg, 0.1 Å for Te and 1.8 Å for Cd", "hse06_gap_eV": 0.43, "r2scan_rvv10_gap_without_spin_orbit_coupling_eV": 0.29, "spin_orbit_coupling_included": true, "bare_ionisation_energy_eV": 5.04, "bare_electron_affinity_eV": 4.61}, "film": {"formula": "Ti3InN", "space_group": "Pm-3m", "lattice_lengths_A": [4.179, 4.179, 4.179], "face": "(100)", "cells_in_the_ending": 1, "outer_planes_before_relaxing": "Ti₂N, TiIn at 2.1 Å", "on_the_relaxed_bare_face": "each element's outermost atom lies at a depth of 0.0 Å for N, 0.3 Å for Ti and 2.3 Å for In", "note": "The lattice lengths are the unstrained crystal's, and the bare levels the strained film's.", "bare_work_function_eV": 3.6}, "fit": "5 cells of Ti₃InN(100) on 4 of HgCdTe₂(001), with [02-1] along [010], in 85.0 Å² and 139 atoms; the film is strained by −1.4% and −1.4% in the plane and +2.0% along its normal", "values": {"electron_barrier_eV": -0.31, "hole_barrier_eV": 0.74, "work_of_separation_J_per_m2": 1.87, "shortest_distance_across_A": 2.67, "interface_dipole_eV": -0.7}, "standard_errors": {"electron_barrier_eV": 0.31, "hole_barrier_eV": 0.31, "interface_dipole_eV": 0.31}, "definitions": {"electron_barrier_eV": "The substrate's conduction edge less the Fermi level.", "hole_barrier_eV": "The Fermi level less the substrate's valence edge.", "work_of_separation_J_per_m2": "The energy to part the interface into two relaxed slabs, with the film still strained.", "shortest_distance_across_A": "The shortest distance between an atom of the substrate and one of the film.", "interface_dipole_eV": "How far joining raises the film's levels against the substrate's, from where a common vacuum level puts them.", "standard_errors": "Rough allowances for tied endings, a field in a slab, charge in r²SCAN's bands or a semimetal's gap on the k-mesh. They aren't statistical, and leave out the method's own error."}, "search": ["the learned potential PET-MAD, with D3's dispersion, relaxed 32 placings of 2 pairs of endings, and has a work of separation of 2.12 J/m² for this one", "HgCdTe₂(001) is made neutral by a partly filled outer plane, and ends, before relaxing and in 2 cells of its face, in Hg, Te₂ at 1.6 Å", "Ti₃InN ends, before relaxing and in one cell of its face, in Ti₂N, TiIn at 2.1 Å", "HgCdTe₂'s indices are on its ordered cell's axes, and its (001) is the (100) face of its parent zincblende"], "other_endings": ["in the same DFT with Ti₃InN ending in TiIn, Ti₂N at 2.1 Å, which ranks 0.81 J/m² behind: electron barrier −0.19 eV, hole barrier 0.62 eV, dipole −0.03 eV and work of separation 1.03 J/m², with a bare work function of 4.39 eV for Ti₃InN and Ti–Te nearest across (its joined cell's furthest atom, of Hg, moved 2.04 Å; less sure, for charge in r²SCAN's own bands, a negative barrier, a rearranged joined cell and a rearranged bare slab)"], "bonding": "shortest distance across 2.67 Å (Ti–Hg, the film's atom first); contacts within 1.17 times their covalent radii and 0.7 Å of both atoms' shortest: Ti–Hg 9.4 per nm² at 2.67–3.12 Å, Ti–Te 15.3 per nm² at 2.79–3.14 Å", "structure": {"cell_A": [[0.0, 9.218, 0.0], [-9.218, 0.0, 0.0], [0.0, 0.0, 50.4]], "symbols": "Hg Te Te Cd Cd Te Te Hg Hg Te Te Cd Cd Te Te Hg Hg Te Te Cd Cd Te Te Hg Hg Te Te Cd Cd Te Te Hg Hg Te Te Cd Cd Te Te Hg Hg Te Te Cd Cd Te Te Hg Hg Te Te Cd Cd Te Te Hg Hg Te Te Cd Cd Te Te Hg Ti In Ti Ti N Ti In Ti Ti N Ti In Ti Ti N Ti In Ti Ti N Ti In Ti Ti N Ti In Ti Ti N Ti In Ti Ti N Ti In Ti Ti N Ti In Ti Ti N Ti In Ti Ti N Ti In Ti Ti N Ti In Ti Ti N Ti In Ti Ti N Ti In Ti Ti N Ti In Ti Ti N", "substrate_atoms": 64, "positions_from_the_learned_potential_A": [[-9.22, 0.0, 6.88], [-9.22, 6.58, 6.99], [-0.0, 2.63, 7.0], [-6.91, 2.3, 8.69], [-6.92, 6.9, 8.69], [-6.9, 4.6, 10.32], [-2.32, 4.6, 10.32], [0.0, 0.0, 11.97], [0.0, 4.61, 11.97], [-0.0, 6.91, 13.62], [0.0, 2.3, 13.62], [-6.91, 2.3, 15.25], [-6.91, 6.91, 15.25], [-6.91, 4.61, 16.88], [-2.3, 4.61, 16.88], [0.0, 0.0, 18.53], [0.0, 4.61, 18.53], [-0.0, 6.91, 20.17], [0.0, 2.3, 20.17], [-6.91, 2.3, 21.8], [-6.91, 6.91, 21.8], [-6.91, 4.61, 23.44], [-2.3, 4.61, 23.44], [0.0, 0.0, 25.08], [0.0, 4.61, 25.08], [-0.08, 6.95, 26.75], [-0.16, 2.28, 26.74], [-7.01, 2.22, 28.19], [-6.9, 6.9, 28.05], [-7.54, 4.55, 29.81], [-4.28, 2.56, 30.82], [-1.11, 4.47, 30.55], [-4.61, 4.61, 6.88], [-4.61, 1.98, 6.99], [-4.61, 7.24, 7.0], [-2.3, 6.91, 8.69], [-2.31, 2.3, 8.69], [-2.29, 9.21, 10.32], [-6.93, 9.21, 10.32], [-4.61, 4.61, 11.97], [-4.61, 0.0, 11.97], [-4.61, 2.3, 13.62], [-4.61, 6.91, 13.62], [-2.3, 6.91, 15.25], [-2.3, 2.3, 15.25], [-2.3, 0.0, 16.88], [-6.91, 0.0, 16.88], [-4.61, 4.61, 18.53], [-4.61, 0.0, 18.53], [-4.61, 2.3, 20.17], [-4.61, 6.91, 20.17], [-2.3, 6.91, 21.8], [-2.3, 2.3, 21.8], [-2.3, 0.0, 23.44], [-6.91, 0.0, 23.44], [-4.61, 4.61, 25.08], [-4.61, 0.0, 25.08], [-4.6, 2.3, 26.81], [-4.41, 6.9, 26.8], [-2.19, 6.14, 28.5], [-2.34, 3.21, 28.34], [-2.4, 8.13, 30.77], [-7.88, 0.71, 30.72], [-5.79, 6.71, 30.56], [-1.52, 1.66, 43.31], [-4.29, 2.58, 43.52], [-2.44, 3.51, 41.34], [-3.37, 0.74, 41.34], [-1.52, 1.66, 41.23], [-1.52, 1.66, 39.16], [-4.29, 2.59, 39.17], [-2.44, 3.52, 37.06], [-3.37, 0.74, 37.07], [-1.53, 1.67, 37.07], [-1.51, 1.67, 34.99], [-4.3, 2.59, 34.93], [-2.5, 3.51, 32.74], [-3.33, 0.74, 32.68], [-1.49, 1.68, 32.93], [-7.05, 3.51, 43.31], [-0.6, 4.43, 43.52], [-7.97, 5.35, 41.34], [-8.9, 2.58, 41.34], [-7.06, 3.51, 41.23], [-7.05, 3.51, 39.16], [-0.6, 4.43, 39.17], [-7.98, 5.36, 37.05], [-8.9, 2.59, 37.05], [-7.06, 3.51, 37.06], [-7.07, 3.53, 34.97], [-0.6, 4.43, 34.89], [-8.04, 5.28, 32.53], [-8.91, 2.59, 32.59], [-7.07, 3.49, 32.94], [-8.89, 7.19, 43.31], [-2.44, 8.11, 43.52], [-0.6, 9.04, 41.34], [-1.52, 6.27, 41.34], [-8.9, 7.19, 41.23], [-8.89, 7.2, 39.16], [-2.44, 8.12, 39.17], [-0.59, 9.05, 37.07], [-1.52, 6.27, 37.06], [-8.9, 7.2, 37.05], [-8.87, 7.18, 34.94], [-2.42, 8.13, 34.92], [-0.54, 9.05, 32.63], [-1.53, 6.29, 32.72], [-8.86, 7.15, 32.85], [-5.21, 9.04, 43.31], [-7.97, 0.74, 43.52], [-6.13, 1.67, 41.34], [-7.05, 8.11, 41.34], [-5.21, 9.04, 41.23], [-5.21, 9.04, 39.16], [-7.97, 0.74, 39.17], [-6.14, 1.67, 37.06], [-7.06, 8.1, 37.06], [-5.22, 9.04, 37.09], [-5.2, 9.03, 35.01], [-7.97, 0.74, 34.9], [-6.12, 1.66, 32.69], [-7.02, 8.09, 32.68], [-5.19, 9.06, 32.98], [-3.36, 5.35, 43.31], [-6.13, 6.27, 43.52], [-4.28, 7.2, 41.34], [-5.21, 4.43, 41.34], [-3.37, 5.35, 41.23], [-3.36, 5.35, 39.16], [-6.13, 6.27, 39.17], [-4.29, 7.2, 37.06], [-5.22, 4.44, 37.07], [-3.36, 5.35, 37.08], [-3.39, 5.36, 35.0], [-6.14, 6.27, 34.89], [-4.24, 7.24, 32.72], [-5.27, 4.49, 32.6], [-3.4, 5.36, 32.95]], "relaxed_positions_A": [[-9.22, 0.0, 6.88], [-9.22, 6.58, 6.99], [-0.0, 2.63, 7.0], [-6.91, 2.3, 8.69], [-6.92, 6.9, 8.69], [-6.9, 4.6, 10.32], [-2.32, 4.6, 10.32], [0.0, 0.0, 11.97], [0.0, 4.61, 11.97], [0.0, 6.91, 13.62], [0.0, 2.3, 13.62], [-6.91, 2.3, 15.25], [-6.91, 6.91, 15.25], [-6.91, 4.61, 16.88], [-2.3, 4.61, 16.88], [0.0, 0.0, 18.53], [0.0, 4.61, 18.53], [0.0, 6.91, 20.17], [0.0, 2.3, 20.17], [-6.91, 2.3, 21.8], [-6.91, 6.91, 21.8], [-6.91, 4.61, 23.44], [-2.3, 4.61, 23.44], [0.0, 0.0, 25.08], [0.0, 4.61, 25.08], [-0.12, 6.96, 26.72], [-0.17, 2.27, 26.71], [-6.98, 2.11, 28.14], [-6.88, 6.74, 27.93], [-7.46, 4.53, 29.63], [-4.21, 2.56, 30.76], [-0.9, 4.44, 30.67], [-4.61, 4.61, 6.88], [-4.61, 1.98, 6.99], [-4.61, 7.24, 7.0], [-2.3, 6.91, 8.69], [-2.31, 2.3, 8.69], [-2.29, 9.21, 10.32], [-6.93, 9.21, 10.32], [-4.61, 4.61, 11.97], [-4.61, 0.0, 11.97], [-4.61, 2.3, 13.62], [-4.61, 6.91, 13.62], [-2.3, 6.91, 15.25], [-2.3, 2.3, 15.25], [-2.3, 0.0, 16.88], [-6.91, 0.0, 16.88], [-4.61, 4.61, 18.53], [-4.61, 0.0, 18.53], [-4.61, 2.3, 20.17], [-4.61, 6.91, 20.17], [-2.3, 6.91, 21.8], [-2.3, 2.3, 21.8], [-2.3, 0.0, 23.44], [-6.91, 0.0, 23.44], [-4.61, 4.61, 25.08], [-4.61, 0.0, 25.08], [-4.56, 2.28, 26.76], [-4.39, 6.92, 26.77], [-2.2, 6.07, 28.59], [-2.32, 3.26, 28.42], [-2.43, 8.1, 30.7], [-7.87, 0.73, 30.67], [-5.89, 6.58, 30.75], [-1.49, 1.66, 43.37], [-4.25, 2.58, 43.58], [-2.41, 3.51, 41.41], [-3.33, 0.74, 41.41], [-1.49, 1.66, 41.29], [-1.49, 1.66, 39.23], [-4.25, 2.59, 39.23], [-2.4, 3.51, 37.08], [-3.33, 0.74, 37.08], [-1.49, 1.66, 37.13], [-1.48, 1.65, 34.99], [-4.26, 2.59, 34.92], [-2.44, 3.49, 32.71], [-3.33, 0.74, 32.69], [-1.48, 1.65, 32.93], [-7.02, 3.51, 43.37], [-0.56, 4.43, 43.58], [-7.94, 5.35, 41.41], [-8.86, 2.58, 41.41], [-7.02, 3.51, 41.29], [-7.02, 3.51, 39.23], [-0.57, 4.43, 39.23], [-7.94, 5.35, 37.07], [-8.86, 2.6, 37.07], [-7.02, 3.51, 37.11], [-7.0, 3.51, 34.96], [-0.56, 4.43, 34.9], [-8.04, 5.3, 32.62], [-8.84, 2.46, 32.66], [-7.04, 3.5, 32.88], [-8.86, 7.19, 43.37], [-2.41, 8.11, 43.58], [-0.56, 9.04, 41.41], [-1.49, 6.27, 41.41], [-8.86, 7.19, 41.29], [-8.86, 7.2, 39.23], [-2.41, 8.12, 39.23], [-0.56, 9.04, 37.08], [-1.49, 6.27, 37.08], [-8.87, 7.19, 37.12], [-8.86, 7.21, 34.96], [-2.4, 8.12, 34.92], [-0.58, 9.01, 32.63], [-1.52, 6.34, 32.74], [-8.84, 7.17, 32.83], [-5.17, 9.04, 43.37], [-7.94, 0.74, 43.58], [-6.09, 1.67, 41.41], [-7.02, 8.11, 41.41], [-5.18, 9.04, 41.29], [-5.17, 9.04, 39.23], [-7.94, 0.74, 39.23], [-6.09, 1.67, 37.08], [-7.02, 8.11, 37.08], [-5.18, 9.04, 37.13], [-5.18, 9.05, 35.0], [-7.94, 0.74, 34.91], [-6.08, 1.69, 32.67], [-7.06, 8.2, 32.7], [-5.18, 9.05, 32.95], [-3.33, 5.35, 43.37], [-6.1, 6.27, 43.58], [-4.25, 7.2, 41.41], [-5.18, 4.43, 41.41], [-3.33, 5.35, 41.29], [-3.33, 5.35, 39.23], [-6.1, 6.27, 39.23], [-4.26, 7.19, 37.08], [-5.18, 4.43, 37.08], [-3.33, 5.35, 37.13], [-3.36, 5.34, 35.0], [-6.11, 6.27, 34.89], [-4.2, 7.24, 32.71], [-5.16, 4.4, 32.63], [-3.34, 5.36, 32.93]], "largest_force_eV_per_A": 0.018}, "notes_on_the_results": {"known_limit": "Against measurements of liquid metals on crystals with a gap, this method's works of separation did worse than predicting no change. They are those of ideal, clean faces, and can be many times the measured ones, above all on diamond, SiC and nitrides. ", "warnings": ["HgCdTe₂'s bare levels, and so the dipole, are those of its partly filled plane, and may be far from a real surface's. So may the line-up, where the crystals hardly bond.", "The Fermi level has reached r²SCAN's own conduction band, whose carriers hold it back, so the barriers are less sure. The edges are read just behind the relaxed atoms.", "A negative barrier's size isn't reliable, since the edges were corrected after the charge had settled, and the k-mesh misses the band's extremum. It means that there is little or no barrier, and that the other is about the gap.", "The joined cell has rearranged, moving an atom of Hg in HgCdTe₂ by 3.1 Å, and another search could end elsewhere.", "The crystals have begun to react or mix, and the values include that. These atoms have lost at least half of their shortest bonds to their own crystal, and are bonded to the other: 2 Te of HgCdTe₂ (from Cd to Ti), 2 Hg of HgCdTe₂ (from Te to Ti) and 1 Te of HgCdTe₂ (from Hg to Ti).", "Alone, the slab of HgCdTe₂ has rearranged, moving an atom of Hg by 1.5 Å. Its bare levels are that slab's, and the work is measured against it."]}, "run_times": ["structure search with the learned potential PET-MAD and D3 (139 atoms): 331 s on 16 vCPUs (AMD EPYC).", "r²SCAN+rVV10 potentials and edges of a bulk crystal in our DFT code (4 atoms): 4 s on 16 vCPUs (AMD EPYC).", "HSE06 band edges of a bulk crystal in our DFT code (4 atoms): 8 s on 16 vCPUs (AMD EPYC).", "r²SCAN+rVV10 relaxation of a slab in our DFT code, 5 runs (64 to 139 atoms): 52 to 868 s each on 16 vCPUs (AMD EPYC, Intel Xeon).", "r²SCAN+rVV10 single point of a slab in our DFT code, 2 runs (139 atoms): 167 to 220 s each on 60 vCPUs (AMD EPYC).", "r²SCAN+rVV10 single point of a slab in our DFT code, 3 runs (64 to 75 atoms): 34 to 381 s each on 16 vCPUs (AMD EPYC, Intel Xeon)."]}